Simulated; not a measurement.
{"formula": "Ba5PbP2", "space_group": "I4/mcm", "property": "band gap", "method": {"name": "HSE06, without phonons or spin–orbit coupling, but for the values that name the coupling", "program": "dft", "known_error": "In our tests on 27 semiconductors to which it gave under 1 eV, HSE06 missed the measured gap by 0.2 eV on average."}, "notes": ["The change that spin–orbit coupling makes to the gap is from HSE06 made self-consistent with it.", "The gap with the coupling is the one to compare with measurement.", "In our tests on 16 gaps under 4 eV, HSE06 with the coupling was 0.2 eV narrower than measured on average, and it can be 1 eV narrower in an ionic crystal.", "Coordinates of k are in the reciprocal axes of the conventional cell."], "caution": "Some of these results are doubtful; see the notes after them.", "structure": {"cell": {"a": 8.79, "c": 15.829}, "sites": [["Ba", "4c", 0, 0, 0], ["Ba", "16l", 0.1567, 0.6567, 0.1294], ["Pb", "4a", 0, 0, 0.25], ["P", "8h", 0.3445, 0.8445, 0]], "relaxed_in": "r²SCAN+rVV10", "starting_structure": "a guess, made by putting other elements into another crystal's structure, and relaxing or resizing it with learned potentials"}, "values": {"band_gap_eV": 0.17, "gap_type": "indirect", "valence_top_at": "zone-boundary point k = (0, 0, 1)", "conduction_bottom_at": "Γ", "least_direct_gap_eV": 0.23, "least_direct_gap_at": "zone-boundary point k = (0, 0, 1)", "band_gap_with_spin_orbit_eV": 0.07, "least_direct_gap_with_spin_orbit_eV": 0.13}, "ground_state": {"method": "r²SCAN+rVV10", "program": "dft", "energy_above_hull_meV_per_atom": 0, "band_gap_eV": 0.08, "band_gap_with_spin_orbit_eV": 0.0, "magnetic_order": "none"}, "notes_on_the_results": {"notes": ["In so narrow a gap the coupling may have inverted the bands, which this calculation doesn't check.", "The remaining notes are on the crystal's structure and ground state.", "Spin–orbit coupling takes the ground state's density of states at the Fermi level from 0.00 to 0.03 per eV per atom."]}, "run_times": {"this_property": ["HSE06 single point with band energies, 7 runs (16 atoms): from 17 s (2×2×2 k-mesh, bands at 2 k-points) to 53 s (16 k-points, bands at 3 k-points) on 16 vCPUs (Intel Xeon), summing to 4.2 min.", "HSE06+SOC single point with band energies, 2 runs (16 atoms, 16 k-points): 4.8 min (bands at 1 k-point) and 6.4 min (bands at 2 k-points) on 32 vCPUs (Intel Xeon).", "Together these used 7.1 vCPU-hours."]}}